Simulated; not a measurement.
{"series": "Local modes of Sc_Ga–N_i in wurtzite GaN, by charge", "what_changes": "the charge", "about": "These values are gathered from the members' own records, and the series may have further members that aren't given here. A pair of members is compared in the methods that have both. The methods disagree on it if two put it in opposite orders, each by more than any stated margin, and it's otherwise too close to tell if one is within that margin. Signs are counted likewise. A percentage is null where the mean size is within the margin. Agreement between methods doesn't show that they're right.", "quantities": [{"quantity": "the harmonic wavenumber of the highest local vibrational mode of the defect's light atoms and their neighbours, in cm⁻¹", "methods_and_checks": ["Plane-wave PAW DFT in VASP, by finite displacements, in cells of 64 to 224 sites. Each method relaxes the defect itself, on one fixed lattice. A mode counts as local only outside the host's phonon bands, so a defect with none may still vibrate faster than one whose mode lies in a gap between them. Another method's value is for the mode that is highest in r²SCAN, though it may not be that method's own highest. It's r²SCAN's value times their ratio, which may be from a smaller cell or fewer k-points. A small v is a vacancy. For modes of heavier atoms, r²SCAN passed a check against 45 measured lines in semiconductors, with none in an oxide. It found no mode for one. Its harmonic values of the rest were 2.0% off on average and 9% at worst, and its changes between defects in one host were 8% off, with the right sign in 269 of the 270 that were over 3%. HSE06 was about 2% off, and PBEsol and RPBE 3 to 4% too low."], "members": [{"member": "-1", "note": "In r²SCAN it lies 48% above the host's phonon bands. The light atom with the largest share is N (66%), which is nearest to N at 1.45 Å and Ga at 1.80 Å. Its form may be metastable in r²SCAN.", "r²SCAN": 1098.0, "HSE06": 1146.0, "PBEsol": 1102.0, "RPBE": 1086.0}, {"member": "0", "note": "In r²SCAN it lies 74% above the host's phonon bands. The light atom with the largest share is N (59%), which is nearest to N at 1.34 Å and Ga at 1.84 Å.", "r²SCAN": 1289.0, "HSE06": 1345.0, "PBEsol": 1283.0, "RPBE": 1265.0}, {"member": "+1", "note": "In r²SCAN it lies 108% above the host's phonon bands. The light atom with the largest share is N (52%), which is nearest to N at 1.26 Å and Ga at 1.91 Å.", "r²SCAN": 1540.0, "HSE06": 1614.0, "PBEsol": 1513.0, "RPBE": 1505.0}, {"member": "+2", "note": "In r²SCAN it lies 150% above the host's phonon bands. The light atom with the largest share is N (50%), which is nearest to N at 1.18 Å and Ga at 2.02 Å.", "r²SCAN": 1858.0, "HSE06": 1997.0, "PBEsol": 1789.0, "RPBE": 1777.0}], "agreement": {"margin": 10.0, "all methods": {"on_each_member's_sign": {"agree": 4, "disagree": 0}, "on_each_pair's_order": {"agree": 6, "disagree": 0}}, "HSE06 against r²SCAN": {"on_each_member's_sign": {"agree": 4, "disagree": 0}, "on_each_pair's_order": {"agree": 6, "disagree": 0}, "mean_difference": 79.2, "mean_absolute_difference_as_percent_of_the_mean_size": 5.5, "mean_absolute_difference_in_changes_between_members_as_percent_of_their_mean_size": 11.5}, "PBEsol against r²SCAN": {"on_each_member's_sign": {"agree": 4, "disagree": 0}, "on_each_pair's_order": {"agree": 6, "disagree": 0}, "mean_difference": -24.5, "mean_absolute_difference_as_percent_of_the_mean_size": 1.8, "mean_absolute_difference_in_changes_between_members_as_percent_of_their_mean_size": 9.5}, "RPBE against r²SCAN": {"on_each_member's_sign": {"agree": 4, "disagree": 0}, "on_each_pair's_order": {"agree": 6, "disagree": 0}, "mean_difference": -38.0, "mean_absolute_difference_as_percent_of_the_mean_size": 2.6, "mean_absolute_difference_in_changes_between_members_as_percent_of_their_mean_size": 8.6}}}]}